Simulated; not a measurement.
{"material": "I4/mmm TiAl₃(112) on R-3c Ga₂O₃(01-12)", "family": "metals on semiconductors and insulators", "design": {"substrate": "Ga2O3 R-3c", "film": "TiAl3", "fit": 1}, "method": "One abrupt interface between two stoichiometric slabs in vacuum, at 0 K, with the film strained to the substrate. Indices are on the axes of each space group's standard setting. Each crystal was relaxed beforehand in r²SCAN+rVV10 in VASP. The learned potential PET-MAD ranked its faces and endings, and with D3 chose the arrangement, and but for magnetic metals and some other magnets set the film's thinning and inner displacements and each slab's far face, which DFT holds as they are. r²SCAN+rVV10 in our DFT code (PAW, 480 eV, dipole correction) relaxed up to 6 Å on each side of the interface, and the same atoms of each slab alone, for up to three pairs of endings. The values are those of the pair with the highest work of separation less the cost of its two cuts, which is the potential's less what the bare slabs gain in DFT. Band edges are those of the unstrained bulk crystals in HSE06, plus any spin–orbit shift from r²SCAN in VASP, lined up by the atoms' potentials in each slab's middle, and followed to the interface along any field there.", "check_against_measurements": {"summary": "The barriers were compared with published measurements on 249 pairs, whatever face was measured and with a pair's two barriers related by its measured gap, and were 0.45 eV off for electrons and 0.53 for holes (root mean square), with the largest misses on wide gaps. Their differences between two substrates under one metal beat predicting none, though for electrons only narrowly without the gaps of over 5 eV, but those between two metals on one substrate didn't: they were 0.44 eV off against 0.38, though 70% of those measured at 0.2 eV or more had the right sign. The works were compared with those of 62 pairs, mostly from liquid drops on ceramics or glass and then raised by 28% (the median by which the solid metals' calculated surface energies exceed their liquids' measured surface tensions), and were 0.76 J/m² too high on average, most of all on nitrides, SiC and diamond, and their differences were worse than predicting none (1.04 against 0.54 J/m²). The dipole is unchecked. Where two metals' barriers were calculated to differ by 0.65 eV or more, the measured difference was typically a third of that, so a ranking of metals is the calculation's, and may not hold in real contacts. The 25 electron barriers that were calculated at 0.6 eV or less, with 1.5 eV or more for holes, were 0.5 eV too low on average. About a fifth of the library was added after this comparison: most of its magnets, ordered alloys and semimetals, every crystal of over 24 atoms, and those with Pr, Nd or a noble gas. Eleven electron barriers with those metals, seven of them Cr's, were then 0.77 eV off, or 0.43 without Cr on BN, which was 2.2 eV too low. Three more were stopped unfinished.", "properties": {"electron barrier": {"bar": "missed, with an error in a change of substrate of 0.63 eV, against a bar of 0.40 and 1.31 for predicting no change", "least_change_taken_as_resolved": "0.65 eV"}, "hole barrier": {"bar": "missed, with an error in a change of substrate of 0.80 eV, against a bar of 0.40 and 1.71 for predicting no change", "least_change_taken_as_resolved": "0.8 eV"}}, "failed": {"a barrier's change between two metals on one substrate": "an error of 0.44 eV, against a bar of 0.40 and 0.38 for predicting no change", "work of separation": "an error in a change of 1.04 J/m², against a bar of 0.45 and 0.54 for predicting no change"}}, "known_limit": "Against measurements of liquid metals on crystals with a gap, this method's works of separation did worse than predicting no change. They are those of ideal, clean faces, and can be many times the measured ones, above all on diamond, SiC and nitrides. Our DFT code often warns that a k-mesh, which is shifted off Γ, lacks the crystal's symmetry. For 107 bulk crystals with that warning, the HSE06 gaps were within 0.1 eV of VASP's. Its effect on the slabs is untested.", "warnings": ["Nothing tests how far the two crystals would react in time, or whether this interface could be grown. Other faces, endings or oxygen contents can give very different values."], "substrate": {"formula": "Ga2O3", "space_group": "R-3c", "lattice_lengths_A": [4.985, 4.985, 13.421], "face": "(01-12)", "cells_in_the_ending": 1, "outer_planes_before_relaxing": "O₂, Ga₂ at 0.3 Å, O₂ at 1.1 Å, Ga₂ at 1.9 Å", "on_the_relaxed_bare_face": "each element's outermost atom lies at a depth of 0.0 Å for O and 0.4 Å for Ga", "hse06_gap_eV": 4.63, "r2scan_rvv10_gap_without_spin_orbit_coupling_eV": 3.53, "spin_orbit_coupling_included": true, "bare_ionisation_energy_eV": 8.15, "bare_electron_affinity_eV": 3.51}, "film": {"formula": "TiAl3", "space_group": "I4/mmm", "lattice_lengths_A": [3.816, 3.816, 8.548], "face": "(112)", "cells_in_the_ending": 1, "outer_planes_before_relaxing": "TiAl₃, TiAl₃ at 2.3 Å", "on_the_relaxed_bare_face": "each element's outermost atom lies at a depth of 0.0 Å for Al and 0.2 Å for Ti", "note": "The lattice lengths are the unstrained crystal's, and the bare levels the strained film's.", "bare_work_function_eV": 4.26}, "fit": "1 cell of TiAl₃(112) on 1 of Ga₂O₃(01-12), with [11-1] along [2-1-10], in 26.5 Å² and 74 atoms; the film is strained by −1.4% and −1.4% in the plane and +0.4% along its normal", "values": {"electron_barrier_eV": 0.75, "hole_barrier_eV": 3.88, "work_of_separation_J_per_m2": 2.14, "shortest_distance_across_A": 1.87, "interface_dipole_eV": -0.01}, "standard_errors": {}, "definitions": {"electron_barrier_eV": "The substrate's conduction edge less the Fermi level.", "hole_barrier_eV": "The Fermi level less the substrate's valence edge.", "work_of_separation_J_per_m2": "The energy to part the interface into two relaxed slabs, with the film still strained.", "shortest_distance_across_A": "The shortest distance between an atom of the substrate and one of the film.", "interface_dipole_eV": "How far joining raises the film's levels against the substrate's, from where a common vacuum level puts them."}, "search": ["the learned potential PET-MAD, with D3's dispersion, relaxed 32 placings, and has a work of separation of 2.39 J/m² for this one", "Ga₂O₃ ends, before relaxing and in one cell of its face, in O₂, Ga₂ at 0.3 Å, O₂ at 1.1 Å, Ga₂ at 1.9 Å", "TiAl₃ ends, before relaxing and in one cell of its face, in TiAl₃, TiAl₃ at 2.3 Å"], "other_endings": [], "bonding": "shortest distance across 1.87 Å (Al–O, the film's atom first); contacts within 1.17 times their covalent radii and 0.7 Å of both atoms' shortest: Al–O 3.8 per nm² at 1.87 Å, Ti–O 3.8 per nm² at 1.97 Å, Al–Ga 7.5 per nm² at 2.65–2.76 Å", "structure": {"cell_A": [[4.985, 0.0, 0.0], [0.0, 5.32, 0.0], [0.0, 0.0, 44.8]], "symbols": "O O Ga Ga O O Ga Ga O O O O Ga Ga O O Ga Ga O O O O Ga Ga O O Ga Ga O O O O Ga Ga O O Ga Ga O O O O Ga Ga O O Ga Ga O O Ti Al Al Al Ti Al Al Al Ti Al Al Al Ti Al Al Al Ti Al Al Al Ti Al Al Al", "substrate_atoms": 50, "positions_from_the_learned_potential_A": [[0.73, 3.52, 7.29], [1.76, 0.87, 7.29], [2.32, 2.64, 7.71], [0.18, 5.3, 7.71], [4.03, 1.43, 8.28], [3.45, 4.09, 8.28], [4.94, 2.93, 9.09], [2.54, 0.27, 9.09], [1.71, 2.19, 9.52], [0.78, 4.85, 9.52], [3.26, 0.43, 10.87], [4.22, 3.09, 10.87], [0.0, 4.99, 11.24], [2.49, 2.33, 11.24], [1.51, 3.79, 12.0], [0.98, 1.13, 12.0], [2.49, 5.26, 12.76], [4.99, 2.6, 12.76], [4.23, 4.5, 13.1], [3.25, 1.84, 13.1], [0.76, 2.76, 14.53], [1.74, 0.1, 14.53], [2.49, 2.0, 14.87], [4.99, 4.66, 14.87], [4.01, 0.81, 15.63], [3.47, 3.47, 15.63], [4.99, 2.28, 16.4], [2.49, 4.94, 16.4], [1.74, 1.52, 16.73], [0.76, 4.18, 16.73], [3.25, 5.1, 18.16], [4.23, 2.44, 18.16], [4.99, 4.33, 18.5], [2.49, 1.67, 18.5], [1.51, 3.13, 19.29], [0.98, 0.47, 19.29], [2.5, 4.61, 20.0], [4.98, 1.95, 20.01], [4.22, 3.84, 20.38], [3.25, 1.18, 20.37], [0.73, 2.1, 21.81], [1.75, 4.77, 21.81], [2.45, 1.34, 22.08], [0.03, 4.01, 22.1], [3.98, 0.12, 22.89], [3.46, 2.77, 22.89], [4.89, 1.65, 23.69], [2.57, 4.3, 23.68], [1.63, 0.8, 24.05], [0.83, 3.48, 24.02], [4.11, 3.29, 37.4], [3.95, 0.63, 37.51], [1.56, 4.59, 37.46], [1.56, 1.99, 37.46], [0.52, 0.63, 35.19], [0.56, 3.29, 35.14], [3.02, 1.96, 35.17], [3.03, 4.62, 35.17], [1.96, 3.29, 32.88], [1.96, 0.63, 32.88], [4.46, 4.61, 32.88], [4.46, 1.96, 32.88], [3.38, 0.63, 30.59], [3.38, 3.29, 30.59], [0.89, 1.95, 30.59], [0.89, 4.62, 30.59], [4.81, 3.29, 28.28], [4.81, 0.63, 28.34], [2.3, 4.62, 28.33], [2.31, 1.97, 28.31], [1.22, 0.63, 25.92], [1.2, 3.27, 25.84], [3.74, 1.91, 26.12], [3.7, 4.58, 26.16]], "relaxed_positions_A": [[0.73, 3.52, 7.29], [1.76, 0.87, 7.29], [2.32, 2.64, 7.71], [0.18, 5.3, 7.71], [4.03, 1.43, 8.28], [3.45, 4.09, 8.28], [4.94, 2.93, 9.09], [2.54, 0.27, 9.09], [1.71, 2.19, 9.52], [0.78, 4.85, 9.52], [3.26, 0.43, 10.87], [4.22, 3.09, 10.87], [0.0, 4.99, 11.24], [2.49, 2.33, 11.24], [1.51, 3.79, 12.0], [0.98, 1.13, 12.0], [2.49, 5.26, 12.76], [4.99, 2.6, 12.76], [4.23, 4.5, 13.1], [3.25, 1.84, 13.1], [0.76, 2.76, 14.53], [1.74, 0.1, 14.53], [2.49, 2.0, 14.87], [4.99, 4.66, 14.87], [4.01, 0.81, 15.63], [3.47, 3.47, 15.63], [4.99, 2.28, 16.4], [2.49, 4.94, 16.4], [1.74, 1.52, 16.73], [0.76, 4.18, 16.73], [3.25, 5.1, 18.16], [4.23, 2.44, 18.16], [4.99, 4.33, 18.5], [2.49, 1.67, 18.5], [1.52, 3.14, 19.26], [0.98, 0.49, 19.26], [2.5, 4.61, 20.02], [4.98, 1.95, 20.02], [4.23, 3.85, 20.36], [3.24, 1.2, 20.36], [0.74, 2.12, 21.78], [1.75, 4.77, 21.78], [2.44, 1.35, 22.11], [0.04, 3.99, 22.1], [4.0, 0.12, 22.87], [3.48, 2.79, 22.87], [4.88, 1.64, 23.73], [2.59, 4.32, 23.67], [1.66, 0.81, 23.97], [0.86, 3.49, 24.01], [4.14, 3.25, 37.42], [3.98, 0.59, 37.54], [1.59, 4.55, 37.49], [1.59, 1.95, 37.49], [0.55, 0.59, 35.22], [0.59, 3.25, 35.17], [3.05, 1.91, 35.2], [3.06, 4.58, 35.2], [1.99, 3.25, 32.91], [1.99, 0.59, 32.91], [4.48, 4.57, 32.91], [4.49, 1.92, 32.91], [3.41, 0.59, 30.62], [3.41, 3.25, 30.62], [0.92, 1.91, 30.62], [0.92, 4.58, 30.62], [4.85, 3.25, 28.27], [4.86, 0.6, 28.34], [2.33, 4.57, 28.35], [2.35, 1.93, 28.34], [1.28, 0.61, 25.89], [1.25, 3.24, 25.82], [3.78, 1.87, 26.12], [3.74, 4.56, 26.17]], "largest_force_eV_per_A": 0.074}, "run_times": ["structure search with the learned potential PET-MAD and D3 (74 atoms): 207 s on 16 vCPUs (AMD EPYC).", "r²SCAN+rVV10 potentials and edges of a bulk crystal in our DFT code (10 atoms): 5 s on 16 vCPUs (AMD EPYC).", "HSE06 band edges of a bulk crystal in our DFT code (10 atoms): 7 s on 16 vCPUs (AMD EPYC).", "r²SCAN+rVV10 relaxation of a slab in our DFT code, 3 runs (24 to 74 atoms): 38 to 283 s each on 16 vCPUs (Intel Xeon).", "r²SCAN+rVV10 single point of a slab in our DFT code, 3 runs (24 to 74 atoms): 57 to 128 s each on 16 vCPUs (Intel Xeon)."]}